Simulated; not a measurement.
{"reaction": "InH2Cl + SiH4 → InH3 + SiH3Cl", "what": "Exchange of ligands in the gas: Cl on In changes places with H on the Si of SiH4.", "about": "One reaction of two uncharged molecules in the gas. The first is a precursor for atomic layer or chemical vapour deposition, a fragment of one or the product of its earlier exchanges, and the other a co-reactant, etchant, by-product or radical that it may meet. Such reactions run where doses overlap, and are only analogues of those on a surface. The reaction was listed by rule, so the same pair may react faster in another way, and its molecules may never have been made. Each is taken as a monomer, though some, such as BH3 and many of Al's, dimerise. Formulas show which atoms are joined, and no multiple bonds.", "method": {"program": "PySCF 2.15.1, in Gaussian basis sets with density fitting. Elements beyond Kr have scalar-relativistic core potentials, and lighter ones no relativity.", "search": "The learned potential OrbMol-v2 searched each molecule's shapes, conformers and spins. It sought the path from random guesses with the bonds half made, and by drawing the free molecules together, and followed each saddle down on both sides. Isomers of one complex are taken to interconvert freely.", "structures": "The lowest few forms of each molecule and the lowest path's saddles were relaxed in ωB97X-D3(BJ), in def2-TZVP with def2-SVP on C and H. So were that path's intermediates, and the reactants' complex and the deepest one where the potential binds them by over 34 kJ/mol, in one whole spin. That functional also gave the harmonic vibrations (by finite differences), the dipoles, the Mayer bond orders and the Hirshfeld charges, whose free atoms are spherical, spin-restricted Hartree–Fock ones.", "energies": "Single points on those structures in def2-TZVPD, with no counterpoise correction. ωB97M-V is the main method, and each molecule has the spin that is lowest in it. Open shells are unrestricted, and so is a singlet saddle, pair's complex or molecule with a partly filled d shell, where ωB97X-D3(BJ) finds that lower. Those states were tested for stability only in that functional, from which the others start. The d⁰ molecules of Cr, Ru and Os were tested too, unless a doubt says otherwise, but are taken as open shells only where all four functionals prefer that by 8 kJ/mol or more, since exact exchange favours it. Other singlet molecules are restricted and untested. r²SCAN has no exact exchange, and usually puts barriers too low. Spin–orbit coupling is left out, but for the levels of free O, OH and halogen atoms, which are from separate first-order PBE0 runs in our DFT code.", "CCSD(T)": "On restricted Hartree–Fock orbitals with a frozen core, in def2-TZVPP, plus MP2's change on going to def2-QZVPP. It isn't extrapolated to a complete basis. Transition metals' outer s and p shells, and the d shells of Ga to Br and In to I, are correlated in these valence bases with no counterpoise correction, which overbinds their saddles and complexes (by up to 26 kJ/mol, or 39%, in a few tests in MP2).", "thermal_terms": "Ideal gases at 1 bar, of rigid rotors with unscaled harmonic vibrations, each in one conformer. The entropy of modes under about 100 cm⁻¹ is damped by Grimme's formula. All the methods share these terms.", "rates": "Transition-state theory from the free reactants over each saddle, with Eckart's tunnelling. That is in series with their meeting, as hard spheres 5 Å across, and with the products' parting, by detailed balance with such a meeting (or for a single product, with its falling apart at kT/h). They're forward rates, in the limit of high pressure, with any complex in a steady state. An error of 10 kJ/mol changes one eightfold at 300 °C. The shared entropies' error can be tenfold too, and isn't in the spread."}, "known_errors": ["Against measurements on small molecules, ωB97M-V missed three of our five marks. Its reaction enthalpies are off by 7 kJ/mol on average (8%) in 27 cases with no transition metal, which passed, and by 20 (24%) in 14 with one, which missed. Its 16 rates of abstraction are off threefold on average, which passed. Its 12 other rates are off twentyfold, and their changes between like cases by 106%, which missed. The worst are its only two of transition metals: Ti(NMe2)4 with NH3 is ten million times too slow, for no known reason, and Fe(CO)4 with H2, which changes spin, 20,000 times too fast. Its 20 activation energies are off by 7 kJ/mol (42%), which missed. In that order CCSD(T), which lacks that Ti case, is off by 6%, 16%, elevenfold, eightfold and 21%. Four more cases have no calculated rate. Nearly all the rates are of silanes and germanes, and none is of Mo, W, Ru, Rh or Ir, nor of an exchange between centres, a silylation, an addition to an oxo or a transfer of O.", "In 47 random cases with a rate, most of them small, a separate search from other random starts gave one over ten times higher in 1 (2%), by 300,000 times, and over ten times lower in 2.", "DFT refines only the potential's lowest saddle for a stage, unless that fails. "], "molecules": {"InH2Cl": {"spin": "singlet", "reacting_bonds": ["In–Cl 2.33 Å, order 0.96"], "charges_e": ["In +0.55"], "dipole_D": 2.86, "symmetry_number": 2}, "SiH4": {"spin": "singlet", "reacting_bonds": ["Si–H 1.48 Å, order 0.96"], "charges_e": ["Si +0.29"], "dipole_D": 0.0, "symmetry_number": 12}, "InH3": {"spin": "singlet", "reacting_bonds": ["In–H 1.72 Å, order 0.96"], "charges_e": ["In +0.45"], "dipole_D": 0.0, "symmetry_number": 6}, "SiH3Cl": {"spin": "singlet", "reacting_bonds": ["Si–Cl 2.05 Å, order 1.13"], "charges_e": ["Si +0.34"], "dipole_D": 1.34, "symmetry_number": 3}}, "reaction_enthalpy_at_298_K_kJ_mol": {"ωB97M-V": 36.3, "PW6B95-D3(BJ)": 40.8, "PBE0-D3(BJ)": 38.5, "r²SCAN-D4": 40.9, "CCSD(T)": 41.9, "range": "5.6 kJ/mol, 14% of their mean size", "signs": "agree"}, "of_which_zero_point_kJ_mol": -2.9, "reaction_entropy_at_298_K_J_mol_K": -0.8, "ωB97M-V_reaction_free_energy_at_1_bar_kJ_mol": {"100 °C": 36.6, "200 °C": 36.7, "300 °C": 36.7, "400 °C": 36.7}, "paths": [{"whole_spin": "singlet", "tries": 192, "path": "The lowest found. A lower one may exist.", "stages": [{"saddle_between": "the reactants' complex and the products' complex, by descents in DFT", "imaginary_mode_cm-1": "342i", "enthalpy_over_the_free_reactants_at_298_K_kJ_mol": {"ωB97M-V": 77.4, "PW6B95-D3(BJ)": 72.4, "PBE0-D3(BJ)": 67.1, "r²SCAN-D4": 66.5, "CCSD(T)": 78.0, "range": "11.5 kJ/mol, 16% of their mean size", "signs": "agree"}, "of_which_zero_point_kJ_mol": 6.2, "entropy_at_298_K_J_mol_K": -132.2, "parting": ["In–Cl 2.53 Å, order 0.45", "Si–H 1.70 Å, order 0.51"], "forming": ["In–H 1.86 Å, order 0.42", "Si–Cl 2.35 Å, order 0.66"], "other_bonds_between_the_two": ["In–Si 3.13 Å, order 0.17"], "charge_on_the_first_reactants_atoms_e": 0.07, "structure_Å": "In 0.00 0.00 0.00; Cl 1.49 0.21 2.04; H 0.24 1.41 -0.92; H -1.34 -0.95 0.45; Si 2.89 -1.03 0.62; H 3.03 -2.43 0.12; H 1.44 -1.14 -0.27; H 3.46 -0.04 -0.32; H 3.77 -1.07 1.82"}]}], "rates": {"°C": [100, 200, 300, 400], "log10_rate_constant_cm3_per_molecule_and_s": {"ωB97M-V": [-24.1, -21.7, -20.0, -18.9], "PW6B95-D3(BJ)": [-23.4, -21.1, -19.6, -18.5], "PBE0-D3(BJ)": [-22.7, -20.5, -19.1, -18.1], "r²SCAN-D4": [-22.6, -20.5, -19.0, -18.0], "CCSD(T)": [-24.2, -21.7, -20.1, -18.9], "range": [1.6, 1.2, 1.1, 0.9]}, "ωB97M-V_log10_chance_per_collision": [-14.8, -12.4, -10.8, -9.6], "ωB97M-V_limited_at_300_°C_by": "a saddle", "ωB97M-V_tunnelling_factor_at_the_highest_saddle": [1.1, 1.0, 1.0, 1.0]}, "run_times": ["search over shapes, conformers and spins, with the learned potential OrbMol-v2, 4 runs (4 to 5 atoms): 9 to 13 s each on 4 vCPUs (AMD EPYC, Intel Xeon).", "ωB97X-D3(BJ) relaxations and vibrations, and single points in four functionals, in PySCF, 4 runs (4 to 5 atoms): 15 to 42 s each on 4 vCPUs (AMD EPYC, Intel Xeon).", "search for a reaction's path, with the learned potential OrbMol-v2, 2 runs (9 atoms): 101 to 198 s each on 16 vCPUs (Intel Xeon).", "ωB97X-D3(BJ) saddle search and vibrations, and single points in four functionals, in PySCF (9 atoms): 642 s on 8 vCPUs (AMD EPYC).", "CCSD(T) in a triple-zeta basis, and MP2 in that and a quadruple-zeta one, in PySCF (9 atoms): 373 s on 8 vCPUs (AMD EPYC).", "CCSD(T) in a triple-zeta basis, and MP2 in that and a quadruple-zeta one, in PySCF, 4 runs (4 to 5 atoms): 22 to 38 s each on 4 vCPUs (AMD EPYC, Intel Xeon)."]}